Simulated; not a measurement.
{"series": "Pairs of Zn on a site of Ga with a defect on a site of O in β-Ga2O3, at the charge +1", "what_changes": "the partner", "about": "These values are gathered from the members' own records, and the series may have further members that aren't given here. A pair of members is compared in the methods that have both. The methods disagree on it if two put it in opposite orders, each by more than any stated margin, and it's otherwise too close to tell if one is within that margin. Signs are counted likewise. A percentage is null where the mean size is within the margin. Agreement between methods doesn't show that they're right.", "quantities": [{"quantity": "the relaxation volume with the Fermi level tied to the conduction band's edge, in Å³", "methods_and_checks": ["Plane-wave PAW DFT, from supercells' stresses, with each method on its own lattice. Against measurements, and as a share of their mean size, HSE06 missed the volumes of 12 dopants in Si, Ge, GaAs and diamond by 20% on average, the pressure shifts of 16 levels in Si, Ge, GaAs and InP by 19%, and the traceless dipoles of 6 defects in Si and diamond by 26%, with every clear sign right. Most of those levels' shifts are largely the band's own. No other host was checked, and so no oxide or nitride."], "members": [{"member": "Cl on a site of O", "HSE06": 20.6, "DD-r²SCAN": 20.0, "HSEsol": 19.8}, {"member": "F on a site of O", "HSE06": 12.3, "DD-r²SCAN": 11.7, "HSEsol": 11.8}, {"member": "S on a site of O", "HSE06": 20.0, "DD-r²SCAN": 19.5, "r²SCAN": 19.2}, {"member": "a vacancy of O", "HSE06": 11.8, "DD-r²SCAN": 11.3, "r²SCAN": 11.0}], "agreement": {"margin": 0.7, "all methods": {"on_each_member's_sign": {"agree": 4, "disagree": 0}, "on_each_pair's_order": {"agree": 4, "disagree": 0, "too_close_to_tell": 2}}, "DD-r²SCAN against HSE06": {"on_each_member's_sign": {"agree": 4, "disagree": 0}, "on_each_pair's_order": {"agree": 4, "disagree": 0, "too_close_to_tell": 2}, "mean_difference": -0.55, "mean_absolute_difference_as_percent_of_the_mean_size": 3.4, "mean_absolute_difference_in_changes_between_members_as_percent_of_their_mean_size": 1.2}, "HSEsol against HSE06": {"on_each_member's_sign": {"agree": 2, "disagree": 0}, "on_each_pair's_order": {"agree": 1, "disagree": 0}, "mean_difference": -0.65, "mean_absolute_difference_as_percent_of_the_mean_size": 4.0, "mean_absolute_difference_in_changes_between_members_as_percent_of_their_mean_size": 3.6}, "r²SCAN against HSE06": {"on_each_member's_sign": {"agree": 2, "disagree": 0}, "on_each_pair's_order": {"agree": 1, "disagree": 0}, "mean_difference": -0.8, "mean_absolute_difference_as_percent_of_the_mean_size": 5.0, "mean_absolute_difference_in_changes_between_members_as_percent_of_their_mean_size": 0.0}}}]}